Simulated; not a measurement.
{"formula": "V3WS6", "space_group": "P6_322", "property": "effective masses", "method": {"name": "r²SCAN without spin–orbit coupling or phonons, as the bare bands' conductivity masses, averaged over each edge's carriers at 300 K", "program": "The DFT code and BoltzTraP2 26.3.1", "known_error": "Our tests don't cover masses that fail their checks, or that are from a gap under 0.1 eV."}, "notes": ["The remaining notes are on the crystal's structure and ground state.", "The ground state's band edges weren't searched for again with spin–orbit coupling, so its gap with that may be too wide. The ground state's two gaps alone don't show whether spin–orbit coupling has inverted the bands.", "r²SCAN can choose the wrong magnetic order, or give one to a crystal that really has none."], "caution": "Some of these results are doubtful; see the notes after them.", "values": {"electron_mass_mₑ": null, "hole_mass_mₑ": null}, "structure": {"cell": {"a": 5.583, "c": 11.985}, "sites": [["W", "2c", "1/3", "2/3", 0.25], ["V", "2a", 0, 0, 0], ["V", "4f", "1/3", "2/3", 0.5026], ["S", "12i", 0.0026, 0.3353, 0.1224]], "relaxed_in": "r²SCAN", "starting_structure": "a guess, made by putting other elements into a known structure and scaling its cell"}, "ground_state": {"method": "r²SCAN", "program": "dft", "energy_above_hull_meV_per_atom": 234, "magnetic_order": "antiferromagnetic"}, "notes_on_the_results": {"notes": ["Carrier masses, by BoltzTraP2 on the DFT code's bands in r²SCAN without spin–orbit coupling, whose gap is 0.08 eV. They are averaged over the carriers in all of a band edge's valleys at 300 K, with one relaxation time, and over magnetic domains. The figures in these notes are only a guide, and aren't given as values.", "Electrons: 2.15 mₑ in the ab plane and 3.16 along c, with a harmonic mean of 2.41. Their density-of-states mass, with all bands and valleys, is 1.88 mₑ. At the edge's own wavevector, the next band of its spin lies 0.15 eV higher. Among the states within 0.1 eV of the edge, that vertical distance falls to zero.", "Holes: 2.24 mₑ in the ab plane and 1.35 along c, with a harmonic mean of 1.84. Their density-of-states mass, with all bands and valleys, is 2.19 mₑ. At the edge's own wavevector, the next band of its spin lies 0.08 eV lower. Among the states within 0.1 eV of the edge, that vertical distance falls to zero.", "The magnetic cell is twice as large as the crystal's primitive cell. That folds the bands, so the next band can be the same one, brought from another wavevector.", "With a gap under 0.1 eV the masses are unsure, since a slight error in the levels could close it, or change a light mass greatly.", "The remaining notes are on the crystal's structure and ground state.", "In its magnetic order, a distortion strains the crystal by up to 0.2% and shifts atoms by up to 0.01 Å, which is averaged out in the structure that is given.", "Calculated moments can open a gap as narrow as this crystal's in one that is really a metal, as r²SCAN's do in TaSe₂, though a real gap may also be wider."]}, "run_times": {"this_property": ["r²SCAN single point with band energies, 6 runs (40 atoms, 250 k-points, spin-polarised): from 1.9 min (bands at 24 k-points) to 9.6 min (bands at 320 k-points) on 16 vCPUs (AMD EPYC), summing to 33 min.", "BoltzTraP2, band interpolation and Boltzmann transport (40 atoms, 26 bands, 449 irreducible k-points): 15 s on 4 vCPUs (AMD EPYC).", "Together these used 8.9 vCPU-hours."]}}